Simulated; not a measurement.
{"material": "F-43m ZnSe(110) on Fdd2 Sr₃As₄(010)", "family": "junctions of semiconductors and insulators", "design": {"substrate": "Sr3As4", "film": "ZnSe", "fit": 1}, "method": "One abrupt interface between two stoichiometric slabs in vacuum, at 0 K, with the film strained to the substrate. Indices are on the axes of each space group's standard setting. Each crystal was relaxed beforehand in r²SCAN+rVV10 in VASP. The learned potential PET-MAD ranked its faces and endings, and with D3 chose the arrangement, and but for magnetic metals and some other magnets set the film's thinning and inner displacements and each slab's far face, which DFT holds as they are. r²SCAN+rVV10 in our DFT code (PAW, 480 eV, dipole correction) relaxed up to 6 Å on each side of the interface, and the same atoms of each slab alone, for up to three pairs of endings. The values are those of the pair with the highest work of separation less the cost of its two cuts, which is the potential's less what the bare slabs gain in DFT. Band edges are those of the unstrained bulk crystals in HSE06, plus any spin–orbit shift from r²SCAN in VASP, lined up by the atoms' potentials in each slab's middle, and followed to the interface along any field there.", "check_against_measurements": {"summary": "The valence offsets were compared with published measurements on 103 pairs, whatever face was measured, and the conduction offsets on 40, many of them derived from measured gaps. They were 0.91 and 0.93 eV off (root mean square). Half of the valence offsets were within 0.38 eV, but 19 missed by over 1 eV, and the worst by 3.9 eV. Sorted afterwards, those with a face that is said to be made neutral by a partly filled plane, or with a warning of a field, did no better than predicting no change, and those with a gap of over 6 eV were about 1.2 eV off. The work and the dipole are unchecked. About a fifth of the library was added after this comparison: most of its magnets, ordered alloys and semimetals, every crystal of over 24 atoms, and those with Pr, Nd or a noble gas.", "properties": {"valence offset": {"bar": "missed, with a mean error in a change of 0.92 eV, against a bar of 0.35 and 1.76 for predicting no change", "least_change_taken_as_resolved": "0.95 eV"}, "conduction offset": {"bar": "missed, with a mean error in a change of 0.70 eV, against a bar of 0.35 and 1.42 for predicting no change", "least_change_taken_as_resolved": "0.95 eV"}}}, "known_limit": "Our DFT code often warns that a k-mesh, which is shifted off Γ, lacks the crystal's symmetry. For 107 bulk crystals with that warning, the HSE06 gaps were within 0.1 eV of VASP's. Its effect on the slabs is untested.", "warnings": ["Nothing tests how far the two crystals would react in time, or whether this interface could be grown. Other faces, endings or oxygen contents can give very different values."], "substrate": {"formula": "Sr3As4", "space_group": "Fdd2", "lattice_lengths_A": [14.872, 17.891, 5.984], "face": "(010)", "cells_in_the_ending": 1, "outer_planes_before_relaxing": "SrAs, SrAs₂ at 1.5 Å, SrAs at 2.9 Å", "on_the_relaxed_bare_face": "each element's outermost atom lies at a depth of 0.0 Å for As and 0.0 Å for Sr", "hse06_gap_eV": 1.13, "r2scan_rvv10_gap_without_spin_orbit_coupling_eV": 0.83, "spin_orbit_coupling_included": true, "bare_ionisation_energy_eV": 3.77, "bare_electron_affinity_eV": 2.64}, "film": {"formula": "ZnSe", "space_group": "F-43m", "lattice_lengths_A": [5.645, 5.645, 5.645], "face": "(110)", "cells_in_the_ending": 1, "outer_planes_before_relaxing": "ZnSe, ZnSe at 2.0 Å", "on_the_relaxed_bare_face": "each element's outermost atom lies at a depth of 0.0 Å for Se and 0.6 Å for Zn", "note": "The lattice lengths are the unstrained crystal's, and the bare levels the strained film's.", "hse06_gap_eV": 2.34, "r2scan_rvv10_gap_without_spin_orbit_coupling_eV": 1.87, "spin_orbit_coupling_included": true, "bare_ionisation_energy_eV": 6.15, "bare_electron_affinity_eV": 3.81}, "fit": "4 cells of ZnSe(110) on 2 of Sr₃As₄(010), with [1-10] along [101], in 89.0 Å² and 150 atoms; the film is strained by +1.7% and −2.9% in the plane and +0.8% along its normal", "values": {"valence_offset_eV": -1.11, "conduction_offset_eV": 0.1, "work_of_separation_J_per_m2": 0.66, "shortest_distance_across_A": 2.44, "interface_dipole_eV": 1.27, "alignment": "between types I and II, as the two conduction edges are nearly level"}, "standard_errors": {}, "definitions": {"valence_offset_eV": "The film's valence edge less the substrate's.", "conduction_offset_eV": "The film's conduction edge less the substrate's.", "work_of_separation_J_per_m2": "The energy to part the interface into two relaxed slabs, with the film still strained.", "shortest_distance_across_A": "The shortest distance between an atom of the substrate and one of the film.", "interface_dipole_eV": "How far joining raises the film's levels against the substrate's, from where a common vacuum level puts them."}, "search": ["the learned potential PET-MAD, with D3's dispersion, relaxed 32 placings, and has a work of separation of 0.69 J/m² for this one", "Sr₃As₄ ends, before relaxing and in one cell of its face, in SrAs, SrAs₂ at 1.5 Å, SrAs at 2.9 Å", "ZnSe ends, before relaxing and in one cell of its face, in ZnSe, ZnSe at 2.0 Å"], "other_endings": [], "bonding": "shortest distance across 2.44 Å (Zn–As, the film's atom first); contacts within 1.17 times their covalent radii and 0.7 Å of both atoms' shortest: Zn–As 2.2 per nm² at 2.44–2.48 Å, Se–Sr 4.5 per nm² at 2.98–3.68 Å", "structure": {"cell_A": [[2.992, 7.436, 0.0], [-8.975, 7.436, 0.0], [0.0, 0.0, 56.0]], "symbols": "Sr As As Sr As As Sr Sr As As Sr As As Sr Sr As As Sr As As Sr Sr As As Sr As As Sr Sr As As Sr As As Sr Sr As As Sr As As Sr Sr As As Sr As As Sr Sr As As Sr As As Sr Sr As As Sr As As Sr Sr As As Sr As As Sr Zn Se Zn Se Zn Se Zn Se Zn Se Zn Se Zn Se Zn Se Zn Se Zn Se Zn Se Zn Se Zn Se Zn Se Zn Se Zn Se Zn Se Zn Se Zn Se Zn Se Zn Se Zn Se Zn Se Zn Se Zn Se Zn Se Zn Se Zn Se Zn Se Zn Se Zn Se Zn Se Zn Se Zn Se Zn Se Zn Se Zn Se Zn Se Zn Se Zn Se", "substrate_atoms": 70, "positions_from_the_learned_potential_A": [[1.48, 3.94, 7.46], [-1.53, 4.97, 7.37], [-6.03, 8.73, 8.58], [-5.98, 14.81, 8.93], [-0.03, 6.24, 8.85], [-7.56, 9.88, 10.2], [-4.6, 11.14, 10.27], [-6.16, 7.48, 11.78], [-6.11, 13.56, 11.85], [-4.47, 9.88, 13.22], [-7.47, 11.15, 13.26], [-1.48, 5.0, 13.3], [-6.09, 8.71, 14.69], [2.84, 7.4, 14.74], [-4.64, 11.12, 16.25], [1.39, 4.99, 16.31], [0.01, 1.28, 17.69], [-5.98, 7.44, 17.73], [-5.97, 13.59, 17.78], [-4.6, 9.88, 19.16], [1.35, 3.75, 19.22], [-3.14, 7.47, 20.72], [-0.11, 6.16, 20.78], [-7.47, 9.88, 22.16], [-1.49, 3.72, 22.21], [1.51, 5.0, 22.25], [-0.12, 1.31, 23.62], [-0.19, 7.39, 23.68], [1.39, 3.77, 25.15], [-1.6, 4.95, 25.3], [-5.91, 8.63, 26.53], [-8.94, 7.52, 26.6], [0.01, 6.17, 26.76], [-7.35, 10.0, 27.94], [-4.45, 11.01, 27.99], [-4.5, 3.94, 7.46], [-4.53, 12.41, 7.37], [-0.05, 8.73, 8.58], [-2.99, 7.37, 8.93], [-6.02, 6.24, 8.85], [-1.58, 9.88, 10.2], [-1.61, 3.7, 10.27], [-0.17, 7.48, 11.78], [-3.12, 6.13, 11.85], [-1.48, 2.44, 13.22], [-4.48, 3.72, 13.26], [-4.47, 12.43, 13.3], [-0.11, 8.71, 14.69], [-3.14, 7.4, 14.74], [-1.65, 3.69, 16.25], [-4.6, 4.99, 16.31], [-2.98, 8.71, 17.69], [0.01, 7.44, 17.73], [-2.98, 6.16, 17.78], [-1.61, 2.44, 19.16], [-1.65, 11.19, 19.22], [2.84, 7.47, 20.72], [-6.09, 6.16, 20.78], [-1.48, 9.88, 22.16], [-4.48, 11.15, 22.21], [-4.47, 5.0, 22.25], [-3.11, 8.74, 23.64], [-6.14, 7.4, 23.67], [-1.6, 11.14, 25.23], [-4.55, 12.46, 25.22], [0.09, 8.65, 26.52], [-2.96, 7.42, 26.72], [-6.02, 6.16, 26.84], [-1.38, 9.76, 28.15], [-1.41, 3.63, 28.25], [-2.4, 2.08, 48.0], [-2.68, 4.35, 48.63], [-6.1, 14.04, 46.54], [-0.68, 1.53, 46.44], [-2.02, 1.96, 44.43], [-1.08, 8.04, 44.47], [-6.12, 14.05, 42.45], [-0.69, 1.53, 42.45], [-2.01, 1.96, 40.44], [-1.06, 8.04, 40.43], [-6.12, 14.05, 38.42], [-0.69, 1.53, 38.42], [-2.01, 1.96, 36.41], [-1.06, 8.04, 36.41], [-6.12, 14.09, 34.45], [-0.71, 1.57, 34.4], [-2.04, 1.92, 32.39], [-1.08, 8.04, 32.33], [2.43, 6.61, 30.92], [-0.8, 1.46, 30.36], [-0.91, 5.8, 48.0], [-1.19, 8.07, 48.63], [-7.6, 10.32, 46.54], [0.81, 5.25, 46.44], [-0.52, 5.67, 44.43], [-2.58, 4.32, 44.47], [-7.62, 10.33, 42.45], [0.81, 5.25, 42.45], [-0.51, 5.68, 40.44], [-2.56, 4.32, 40.43], [-7.62, 10.33, 38.42], [0.81, 5.25, 38.42], [-0.51, 5.68, 36.41], [-2.56, 4.32, 36.41], [-7.63, 10.32, 34.42], [0.82, 5.26, 34.39], [-0.48, 5.68, 32.37], [-2.54, 4.32, 32.38], [-7.61, 10.14, 30.37], [0.69, 5.12, 30.31], [-6.14, 7.66, 48.0], [-6.42, 9.93, 48.63], [-3.86, 4.75, 46.54], [-4.42, 7.11, 46.44], [-5.76, 7.53, 44.43], [-4.82, 13.62, 44.47], [-3.88, 4.75, 42.45], [-4.43, 7.11, 42.45], [-5.75, 7.54, 40.44], [-4.8, 13.62, 40.43], [-3.88, 4.75, 38.42], [-4.43, 7.11, 38.42], [-5.75, 7.54, 36.41], [-4.8, 13.62, 36.41], [-3.86, 4.75, 34.42], [-4.44, 7.1, 34.35], [-5.57, 7.59, 32.23], [-4.76, 13.69, 32.44], [-4.2, 5.05, 30.83], [-4.3, 7.28, 30.08], [-4.65, 11.38, 48.0], [-4.93, 13.65, 48.63], [-2.36, 8.46, 46.54], [-2.93, 10.83, 46.44], [-4.26, 11.25, 44.43], [-6.32, 9.9, 44.47], [-2.38, 8.47, 42.45], [-2.93, 10.83, 42.45], [-4.25, 11.26, 40.44], [-6.3, 9.9, 40.43], [-2.38, 8.47, 38.42], [-2.93, 10.83, 38.42], [-4.25, 11.26, 36.41], [-6.3, 9.9, 36.41], [-2.37, 8.44, 34.39], [-2.91, 10.81, 34.46], [-4.35, 11.31, 32.6], [-6.3, 9.88, 32.39], [-2.22, 8.71, 30.26], [-3.06, 11.04, 30.61]], "relaxed_positions_A": [[1.48, 3.94, 7.46], [-1.53, 4.97, 7.37], [-6.03, 8.73, 8.58], [-5.98, 14.81, 8.93], [-0.03, 6.24, 8.85], [-7.56, 9.88, 10.2], [-4.6, 11.14, 10.27], [-6.16, 7.48, 11.78], [-6.11, 13.56, 11.85], [-4.47, 9.88, 13.22], [-7.47, 11.15, 13.26], [-1.48, 5.0, 13.3], [-6.09, 8.71, 14.69], [2.84, 7.4, 14.74], [-4.64, 11.12, 16.25], [1.39, 4.99, 16.31], [0.01, 1.28, 17.69], [-5.98, 7.44, 17.73], [-5.97, 13.59, 17.78], [-4.6, 9.88, 19.16], [1.35, 3.75, 19.22], [-3.14, 7.47, 20.72], [-0.11, 6.16, 20.78], [-7.47, 9.88, 22.16], [-1.49, 3.72, 22.21], [1.51, 5.0, 22.25], [-0.11, 1.29, 23.62], [-0.17, 7.39, 23.67], [1.39, 3.77, 25.14], [-1.58, 4.93, 25.32], [-5.9, 8.64, 26.53], [-8.92, 7.52, 26.6], [0.02, 6.18, 26.78], [-7.37, 9.99, 27.93], [-4.47, 11.02, 28.01], [-4.5, 3.94, 7.46], [-4.53, 12.41, 7.37], [-0.05, 8.73, 8.58], [-2.99, 7.37, 8.93], [-6.02, 6.24, 8.85], [-1.58, 9.88, 10.2], [-1.61, 3.7, 10.27], [-0.17, 7.48, 11.78], [-3.12, 6.13, 11.85], [-1.48, 2.44, 13.22], [-4.48, 3.72, 13.26], [-4.47, 12.43, 13.3], [-0.11, 8.71, 14.69], [-3.14, 7.4, 14.74], [-1.65, 3.69, 16.25], [-4.6, 4.99, 16.31], [-2.98, 8.71, 17.69], [0.01, 7.44, 17.73], [-2.98, 6.16, 17.78], [-1.61, 2.44, 19.16], [-1.65, 11.19, 19.22], [2.84, 7.47, 20.72], [-6.09, 6.16, 20.78], [-1.48, 9.88, 22.16], [-4.48, 11.15, 22.21], [-4.47, 5.0, 22.25], [-3.1, 8.72, 23.64], [-6.13, 7.39, 23.67], [-1.6, 11.13, 25.2], [-4.54, 12.44, 25.24], [0.1, 8.67, 26.52], [-2.94, 7.43, 26.69], [-6.01, 6.16, 26.85], [-1.39, 9.78, 28.15], [-1.42, 3.63, 28.23], [-2.4, 2.09, 48.02], [-2.69, 4.36, 48.66], [-6.11, 14.05, 46.56], [-0.68, 1.54, 46.46], [-2.02, 1.97, 44.45], [-1.08, 8.05, 44.49], [-6.12, 14.05, 42.47], [-0.69, 1.54, 42.47], [-2.01, 1.97, 40.46], [-1.06, 8.05, 40.46], [-6.12, 14.05, 38.44], [-0.69, 1.54, 38.44], [-2.01, 1.97, 36.43], [-1.06, 8.05, 36.43], [-6.12, 14.1, 34.45], [-0.72, 1.58, 34.42], [-2.05, 1.92, 32.39], [-1.09, 8.04, 32.35], [2.42, 6.61, 30.94], [-0.79, 1.46, 30.38], [-0.91, 5.81, 48.02], [-1.19, 8.08, 48.66], [-7.6, 10.33, 46.56], [0.81, 5.26, 46.46], [-0.52, 5.68, 44.45], [-2.58, 4.33, 44.49], [-7.62, 10.34, 42.47], [0.81, 5.26, 42.47], [-0.51, 5.69, 40.46], [-2.56, 4.33, 40.46], [-7.62, 10.34, 38.44], [0.81, 5.26, 38.44], [-0.51, 5.69, 36.43], [-2.56, 4.33, 36.43], [-7.64, 10.33, 34.42], [0.82, 5.27, 34.42], [-0.48, 5.67, 32.38], [-2.54, 4.32, 32.4], [-7.59, 10.13, 30.36], [0.69, 5.12, 30.34], [-6.14, 7.67, 48.02], [-6.43, 9.94, 48.66], [-3.86, 4.76, 46.56], [-4.42, 7.12, 46.46], [-5.76, 7.54, 44.45], [-4.82, 13.63, 44.49], [-3.88, 4.76, 42.47], [-4.43, 7.12, 42.47], [-5.75, 7.55, 40.46], [-4.8, 13.63, 40.46], [-3.88, 4.76, 38.44], [-4.43, 7.12, 38.44], [-5.75, 7.55, 36.43], [-4.8, 13.63, 36.43], [-3.87, 4.76, 34.42], [-4.44, 7.11, 34.38], [-5.56, 7.59, 32.23], [-4.75, 13.7, 32.46], [-4.22, 5.05, 30.83], [-4.3, 7.3, 30.11], [-4.65, 11.39, 48.02], [-4.93, 13.66, 48.66], [-2.37, 8.47, 46.56], [-2.93, 10.84, 46.46], [-4.26, 11.26, 44.45], [-6.32, 9.91, 44.49], [-2.38, 8.48, 42.47], [-2.93, 10.84, 42.47], [-4.25, 11.27, 40.46], [-6.3, 9.91, 40.46], [-2.38, 8.48, 38.44], [-2.93, 10.84, 38.44], [-4.25, 11.27, 36.43], [-6.3, 9.91, 36.43], [-2.38, 8.44, 34.39], [-2.91, 10.82, 34.48], [-4.36, 11.3, 32.61], [-6.32, 9.88, 32.42], [-2.19, 8.72, 30.24], [-3.07, 11.02, 30.64]], "largest_force_eV_per_A": 0.047}, "run_times": ["structure search with the learned potential PET-MAD and D3 (150 atoms): 244 s on 16 vCPUs (AMD EPYC).", "r²SCAN+rVV10 potentials and edges of a bulk crystal in our DFT code, 2 runs (2 to 14 atoms): 5 to 22 s each on 16 vCPUs (AMD EPYC, Intel Xeon).", "HSE06 band edges of a bulk crystal in our DFT code, 2 runs (2 to 14 atoms): 6 to 25 s each on 16 vCPUs (AMD EPYC).", "r²SCAN+rVV10 relaxation of a slab in our DFT code, 3 runs (70 to 150 atoms): 52 to 405 s each on 16 vCPUs (AMD EPYC, Intel Xeon).", "r²SCAN+rVV10 single point of a slab in our DFT code, 3 runs (70 to 150 atoms): 63 to 263 s each on 16 vCPUs (AMD EPYC, Intel Xeon)."]}